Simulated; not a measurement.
{"material": "amorphous As₄₆S₅₄", "family": "chalcogenide glasses", "design": {"Ge": 0, "As": 46, "Sb": 0, "Si": 0, "Ga": 0, "chalcogens": {"S": 100}}, "nominal_atomic_percent": {"As": 46, "S": 54.0}, "method": "One small cell of this glass, which a learned potential quenched from the melt. r²SCAN-D3 in the DFT code relaxed the atoms without spin, in a cell whose volume the potential had set, and HSE06 was run on the result. A gap lies between a cell's highest filled and lowest empty levels at Γ. The gap without tail states leaves about four orbitals per hundred atoms out of each band. The formation energy is from the elements' crystals, with no correction. The quench is many orders of magnitude faster than any real melt's, and the glass has no hydrogen or pores, so a deposited film may be denser or lighter. This composition may crystallise or unmix when it is really melted. In tests r²SCAN-D3 lowered the potential's resting cells by 20 to 75 meV/atom, so the potential's structures are approximate.", "check_against_measurements": "None of these values has been checked against measurements.", "atoms_in_the_cell": {"As": 36, "S": 42}, "shows_crystalline_order": false, "formation_energy_ev_per_atom": -0.06, "r2scan_gap_ev": 1.409, "r2scan_gap_without_tail_states_ev": 1.86, "hse06_gap_ev": 1.91, "hse06_gap_without_tail_states_ev": 2.407, "relaxation": {"converged": true, "steps": 18, "energy_change_ev": -1.285, "largest_force_left_ev_per_angstrom": 0.049}, "structure_from_the_learned_potential": {"cubic_cell_side_angstrom": 12.931, "positions_angstrom": {"As": [[12.007, 4.879, 11.312], [2.241, 10.678, 12.458], [12.737, 9.217, 6.74], [9.173, 11.144, 9.972], [7.322, 1.326, 9.076], [12.233, 6.685, 3.488], [12.08, 11.714, 3.545], [7.045, 1.47, 5.054], [6.275, 1.061, 1.605], [6.184, 0.439, 11.145], [4.684, 8.633, 11.179], [7.501, 4.905, 8.178], [10.956, 7.6, 0.328], [9.221, 3.439, 11.639], [11.015, 0.281, 1.782], [1.717, 0.427, 10.282], [3.441, 3.042, 0.589], [10.562, 8.567, 3.777], [0.237, 0.877, 4.355], [11.133, 2.611, 8.887], [11.068, 1.133, 5.762], [3.883, 5.565, 11.115], [1.826, 4.045, 6.079], [12.22, 6.037, 7.727], [6.14, 8.257, 3.05], [4.618, 8.98, 6.049], [6.358, 11.142, 8.244], [1.041, 0.912, 12.736], [3.692, 2.81, 8.234], [5.778, 3.494, 1.371], [4.613, 3.633, 3.606], [7.53, 3.971, 5.117], [3.112, 7.306, 4.789], [2.194, 10.847, 4.509], [8.982, 6.577, 4.097], [11.256, 8.354, 9.869]], "S": [[11.034, 3.704, 0.049], [8.028, 1.363, 3.018], [0.006, 3.154, 10.14], [5.937, 4.709, 6.517], [9.998, 1.568, 10.553], [1.062, 7.449, 7.376], [6.851, 11.186, 10.637], [2.643, 4.827, 8.043], [1.665, 8.742, 3.793], [11.808, 0.669, 7.859], [12.112, 10.123, 8.741], [10.52, 5.224, 3.148], [12.328, 1.973, 2.562], [8.979, 3.784, 6.866], [2.783, 7.5, 10.652], [3.238, 2.116, 10.401], [12.502, 4.304, 6.215], [3.113, 11.569, 10.532], [2.084, 1.935, 6.913], [6.591, 8.182, 5.268], [4.337, 6.863, 2.949], [1.681, 10.734, 6.691], [10.154, 9.254, 1.684], [4.095, 9.595, 0.233], [2.602, 3.121, 2.698], [7.575, 6.633, 2.339], [9.032, 8.896, 9.988], [12.172, 12.456, 12.902], [5.663, 6.713, 11.936], [12.893, 7.087, 1.363], [2.547, 12.51, 0.847], [6.553, 3.387, 9.651], [10.505, 11.948, 5.148], [4.476, 10.68, 4.59], [2.729, 5.13, 0.086], [11.909, 9.14, 11.883], [8.545, 11.508, 7.815], [5.595, 0.342, 7.922], [4.876, 1.519, 4.431], [10.812, 7.315, 6.63], [9.989, 5.092, 10.231], [7.705, 0.853, 12.75]]}}, "structure_relaxed_by_dft": {"cubic_cell_side_angstrom": 12.931, "positions_angstrom": {"As": [[12.456, 4.936, 10.88], [2.485, 10.551, 12.675], [12.637, 9.309, 6.635], [9.057, 10.97, 9.543], [7.493, 1.456, 9.093], [12.187, 6.824, 3.215], [12.285, 11.673, 3.846], [7.214, 1.454, 4.943], [6.484, 0.86, 1.571], [6.43, 0.525, 11.177], [4.74, 8.507, 11.094], [7.16, 5.014, 8.079], [10.938, 7.836, 0.176], [9.79, 3.564, 11.978], [11.107, 12.744, 1.895], [1.599, 0.371, 10.536], [3.299, 2.879, 0.595], [10.57, 8.743, 3.647], [12.87, 1.109, 4.498], [10.964, 2.657, 8.757], [10.704, 1.057, 5.741], [3.787, 5.507, 11.17], [1.99, 4.092, 6.143], [12.094, 6.053, 7.545], [5.9, 8.284, 3.206], [4.646, 8.656, 6.347], [5.939, 11.341, 8.315], [1.152, 0.71, 0.111], [3.657, 2.854, 8.454], [5.741, 3.225, 1.167], [4.751, 3.303, 3.481], [7.272, 4.004, 5.054], [2.984, 7.302, 4.911], [2.337, 11.018, 4.937], [8.944, 6.782, 3.855], [11.076, 8.334, 9.645]], "S": [[11.905, 3.802, 12.776], [8.207, 1.554, 2.863], [0.065, 3.168, 9.551], [5.596, 4.48, 6.485], [10.058, 1.703, 10.639], [0.86, 7.636, 7.613], [6.809, 11.264, 10.549], [2.638, 4.938, 8.162], [1.837, 9.012, 3.969], [11.521, 0.678, 7.835], [11.647, 10.241, 8.575], [10.384, 5.479, 2.715], [12.006, 1.823, 2.531], [8.749, 4.04, 6.826], [2.72, 7.476, 10.814], [3.16, 2.029, 10.564], [12.699, 4.449, 5.933], [2.937, 11.464, 10.609], [2.222, 1.931, 6.99], [6.557, 8.023, 5.406], [4.311, 6.65, 3.23], [1.537, 10.768, 7.028], [10.263, 9.531, 1.586], [4.507, 9.582, 0.171], [2.64, 2.931, 2.8], [7.515, 7.141, 2.117], [8.843, 8.775, 9.978], [12.359, 12.201, 0.062], [5.723, 6.591, 11.797], [12.9, 7.362, 1.178], [2.825, 12.394, 1.011], [6.798, 3.484, 9.788], [10.463, 11.782, 5.209], [4.541, 10.673, 5.307], [2.697, 5.038, 0.163], [11.972, 9.138, 11.562], [8.085, 11.203, 7.507], [5.516, 0.574, 8.068], [5.072, 1.203, 4.323], [10.637, 7.266, 6.489], [10.214, 5.187, 10.422], [7.999, 0.671, 12.756]]}}, "run_times": ["a learned potential's quench at 0.5 K/ps in LAMMPS, 4 melts to a run, 4 runs (400 atoms): 5,099 to 9,292 s each on 4 vCPUs (AMD EPYC, Intel Xeon).", "a learned potential's quench of 6 small cells in LAMMPS (78 atoms): 336 s on 4 vCPUs (AMD EPYC).", "r²SCAN-D3 relaxation, 6 runs (78 to 79 atoms): 107 to 542 s each on 16 vCPUs (AMD EPYC).", "r²SCAN-D3 single point, 6 runs (78 to 79 atoms): 10 to 16 s each on 16 vCPUs (AMD EPYC).", "HSE06 single point, 6 runs (78 to 79 atoms): 18 to 38 s each on 16 vCPUs (AMD EPYC, Intel Xeon)."]}